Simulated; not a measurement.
{"property": "segregation of a dopant, solute or vacancy to a planar fault", "host": "Al", "host_structure": "fcc", "fault": "top of the slip by 1/6[1 1 -2] on (1 1 1)", "guest": "Co on a site of Al", "series": ["Guests on sites of Al at the top of the slip by 1/6[1 1 -2] on (1 1 1) in fcc Al"], "definition": "A segregation energy is that of the cell with the guest at a site, less that with it at the reference, 10.4 Å from the fault's middle. A negative one means that the fault binds the guest. The crystal has slipped by 0.62 of the vector, where its energy is highest, so a negative one lowers the barrier to slip.", "method": "r²SCAN, with plane waves and PAW, in a fixed periodic cell of 120 sites, in which the faults lie 23 Å apart and the guest 9.8 Å from its images. The learned potential PET-MAD, which knows no charge, relaxed 15 starts, with the guest or its neighbours pushed off each site. r²SCAN relaxed every atom, from each ideal site, keeping each start's symmetry, with each atomic plane's centre held sideways. The plane waves faded out smoothly about a cutoff of 510 eV, with Gaussian smearing of 0.2 eV, and energies are taken to zero width. It was relaxed on 4×4×2 k-points, and its energy is on 10×10×3. The DFT code's search for lower electronic states ran on each final structure, on the coarser mesh, and included magnetic ones. PBEsol and RPBE repeated the main sites as single points on r²SCAN's structures, at 390 and 390 eV. The structures were scaled by 1.005 for PBEsol and 1.018 for RPBE, which brings the pure host to that functional's own volume. There is no spin–orbit coupling, and no vibration or temperature. Neighbours are listed out to 3.45 Å, or to 1.22 times the nearest one's distance if that is more.", "known_errors": "These segregation energies haven't been checked against measurements. Wider or longer cells, or denser k-meshes, moved the energies of ten substitutional solutes in nonmagnetic elemental metals by 0.005 eV (5%) on average, and at most by 0.02. Larger cells weren't tried in compounds. A search with three times the starts and no symmetry changed one of 13 cases drawn at random, none of them an interstitial, by over 0.01 eV. That was Ni in TiN, by 0.06, which can leave its site in several directions. A metal's expansion is an estimate, corrected by the finer mesh's stress and a guessed stiffness, and can differ by 0.05 Å from its relaxed structure's.", "segregation_energy_on_the_site_nearest_the_fault's_middle_eV": {"r2SCAN": 0.014, "PBEsol": 0.027, "RPBE": 0.039}, "agreement": "The methods agree on the sign. They span 0.025, or 94% of their mean size.", "lowest_site_near_the_fault": {"height_ang": -5.82, "segregation_energy_eV": {"r2SCAN": -0.048, "PBEsol": -0.044, "RPBE": -0.044}}, "sites": [{"height_ang": -1.19, "segregation_energy_eV": {"r2SCAN": 0.014, "PBEsol": 0.027, "RPBE": 0.039}, "r2SCAN": {"without_the_guest": {"neighbours_ang": "2 Al at 2.783, 6 Al at 2.825, 3 Al at 2.832, 1 Al at 3.283"}, "neighbours_ang": "2 Al at 2.569, 1 Al at 2.585, 2 Al at 2.657, 2 Al at 2.710, 2 Al at 2.742, 2 Al at 2.797", "move_off_the_site_ang": 0.23, "segregation_on_the_coarser_mesh_eV": 0.011}}, {"height_ang": -3.51, "segregation_energy_eV": {"r2SCAN": 0.063, "PBEsol": 0.075, "RPBE": 0.073}, "r2SCAN": {"without_the_guest": {"neighbours_ang": "9 Al at 2.824, 3 Al at 2.832"}, "neighbours_ang": "2 Al at 2.679, 1 Al at 2.695, 2 Al at 2.705, 2 Al at 2.731, 1 Al at 2.755, 2 Al at 2.765, 2 Al at 2.774", "move_off_the_site_ang": 0.06, "segregation_on_the_coarser_mesh_eV": 0.062}}, {"height_ang": -5.82, "segregation_energy_eV": {"r2SCAN": -0.048, "PBEsol": -0.044, "RPBE": -0.044}, "r2SCAN": {"without_the_guest": {"neighbours_ang": "12 Al at 2.825"}, "neighbours_ang": "1 Al at 2.702, 2 Al at 2.709, 2 Al at 2.725, 2 Al at 2.731, 3 Al at 2.736, 2 Al at 2.740", "move_off_the_site_ang": 0.02, "segregation_on_the_coarser_mesh_eV": -0.06}}, {"height_ang": -8.12, "segregation_energy_eV": {"r2SCAN": -0.013}, "r2SCAN": {"without_the_guest": {"neighbours_ang": "12 Al at 2.826"}, "neighbours_ang": "4 Al at 2.721, 2 Al at 2.724, 6 Al at 2.732", "move_off_the_site_ang": 0.0, "segregation_on_the_coarser_mesh_eV": -0.014}}, {"height_ang": -10.43, "role": "the reference", "stands_at_eV": 0.0, "r2SCAN": {"without_the_guest": {"neighbours_ang": "12 Al at 2.826"}, "neighbours_ang": "3 Al at 2.716, 3 Al at 2.727, 6 Al at 2.733", "move_off_the_site_ang": 0.01}}], "change_in_the_fault's_energy_for_each_percent_of_those_sites_mJ_per_m2": {"about": "It's an estimate for dilute guests spread at random, with no segregation. One part sums the energies on the 6 atomic planes of Al nearest the fault, and is uncertain by about 1.8, from the reference alone. The other is from the fault's own stress, as each per cent changes the lattice by −0.22%, taken as alike along all axes.", "r2SCAN": 1.5, "its_parts": {"from_the_sites": 1.4, "from_the_lattice": 0.1}}, "relaxation_volume_at_the_reference_from_the_cell's_pressure_r2SCAN_ang3": -10.6, "clean_fault_r2SCAN": {"energy_mJ_per_m2": 218, "expansion_along_the_normal_ang": 0.09, "volume_for_each_site_ang3": 16.02}, "perfect_crystal_r2SCAN": {"space_group": "Fm-3m (225)", "unstrained_cell_to_which_the_indices_refer": {"a_ang": 3.995, "b_ang": 3.995, "c_ang": 3.995, "alpha": 90.0, "beta": 90.0, "gamma": 90.0}, "bulk_modulus_at_fixed_shape_and_sites_GPa": 92}, "structures_r2SCAN": {"about": "The atoms are those nearest the guest, in Å from it, with z along the fault's normal.", "cell_ang": [[8.475, -4.893, 0.0], [0.0, 9.786, 0.0], [-0.537, 1.321, 23.177]], "at_a_height_of_-1.19_ang": ["Co 0.000 0.000 0.000", "Al 1.341 -0.808 -2.037", "Al -0.029 1.565 -2.038", "Al -1.400 -0.808 -2.017", "Al 1.301 2.303 0.248", "Al 2.646 -0.026 0.248", "Al -2.697 0.007 0.258", "Al -1.343 -2.342 0.257", "Al -0.548 1.232 2.387", "Al 0.793 -1.091 2.389", "Al 1.350 -2.445 0.152", "Al -1.442 2.392 0.151", "Al -2.020 -1.168 2.646", "Al 2.295 1.324 2.640", "Al 2.830 1.633 -2.065", "Al -2.899 1.628 -2.099", "Al -0.039 -3.325 -2.100", "Al -0.573 -3.593 2.594", "Al -3.399 1.300 2.593", "Al 0.858 3.742 2.580", "Al 3.669 -1.129 2.580", "Al 1.385 0.800 -4.357", "Al -1.443 0.795 -4.358", "Al -0.033 -1.647 -4.358", "Al 4.166 -0.812 -2.054", "Al -2.826 -3.252 -2.042", "Al -1.453 4.040 -2.082", "Al 2.773 -3.279 -2.081", "Al 4.205 2.428 0.268", "Al -0.044 4.870 0.220"], "at_the_reference": ["Co 0.000 0.000 0.000", "Al 1.366 0.788 2.212", "Al 0.001 -1.575 2.213", "Al -1.363 0.789 2.212", "Al -1.363 -0.785 -2.225", "Al 1.365 -0.786 -2.226", "Al 0.001 1.576 -2.227", "Al -1.366 -2.365 -0.006", "Al 1.368 -2.365 -0.006", "Al -2.733 0.001 -0.006", "Al -1.365 2.368 -0.006", "Al 1.368 2.367 -0.006", "Al 2.734 0.001 -0.007", "Al -2.850 -1.645 2.291", "Al 2.852 -1.645 2.292", "Al 0.001 3.293 2.291", "Al 0.001 -3.290 -2.306", "Al -2.849 1.647 -2.306", "Al 2.851 1.647 -2.305", "Al -1.407 -0.812 4.560", "Al 0.001 1.627 4.560", "Al 1.409 -0.813 4.560", "Al 1.411 -4.044 2.276", "Al 1.408 0.814 -4.570", "Al 0.001 -1.624 -4.571", "Al -4.207 0.803 2.276", "Al -1.407 0.814 -4.571", "Al 2.800 3.245 2.275", "Al -2.798 3.245 2.276", "Al -2.798 -3.243 -2.289"]}, "run_times": ["r²SCAN relaxation of the perfect crystal, in the DFT code (1 atoms): 9 s on 8 vCPUs (AMD EPYC).", "r²SCAN single points of the perfect crystal, in the DFT code (10 atoms): 59 s on 8 vCPUs (AMD EPYC).", "r²SCAN relaxations and single points along a slip, in the DFT code, 2 runs (10 atoms): 62 to 598 s each on 16 vCPUs (AMD EPYC).", "a search of a guest's sites and forms on the learned potential PET-MAD (120 atoms): 51 s on 16 vCPUs (AMD EPYC).", "r²SCAN runs of the wide cell without a guest, in the DFT code, 2 runs (120 atoms): 200 to 232 s each on 16 vCPUs (AMD EPYC, Intel Xeon 6975P-C).", "r²SCAN relaxation and single point of a guest at one site, in the DFT code, 6 runs (120 atoms): 59 to 215 s each on one H100.", "PBEsol search for the perfect crystal's volume, in the DFT code (1 atoms): 4 s on 8 vCPUs (AMD EPYC).", "PBEsol single points on r²SCAN's structures, in the DFT code, 4 runs (120 atoms): 21 s each on one H100.", "RPBE search for the perfect crystal's volume, in the DFT code (1 atoms): 5 s on 8 vCPUs (AMD EPYC).", "RPBE single points on r²SCAN's structures, in the DFT code, 4 runs (120 atoms): 22 s each on one H100."]}